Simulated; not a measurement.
{"material": "amorphous Si₈₈Al₁₂ oxynitride with 7% N", "family": "silicate, aluminate and oxynitride glasses", "design": {"Al": 12, "Mg": 0, "Sr": 0, "La": 0, "Y": 0, "Sc": 0, "Ta": 0, "Ti": 0, "nitrogen": 7}, "nominal_atomic_percent": {"Si": 30.61, "Al": 4.17, "O": 60.65, "N": 4.57}, "method": "One small cell of this glass, which a learned potential quenched from the melt. r²SCAN in the DFT code relaxed the atoms without spin, in a cell whose volume the potential had set, and HSE06 was run on the result. A gap lies between a cell's highest filled and lowest empty levels at Γ, so tail and defect states count. The formation energy is from the elements' crystals and O₂ and N₂ molecules, with no correction. The quench is many orders of magnitude faster than any real melt's, and the glass has no hydrogen or pores, so a deposited film may be denser or lighter. This composition may crystallise, unmix or lose nitrogen when it is really melted.", "check_against_measurements": "None of these values has been checked against measurements.", "atoms_in_the_cell": {"Al": 4, "N": 4, "O": 48, "Si": 24}, "shows_crystalline_order": false, "formation_energy_ev_per_atom": -2.752, "r2scan_gap_ev": 4.274, "hse06_gap_ev": 5.301, "relaxation": {"converged": true, "steps": 6, "energy_change_ev": -0.092, "largest_force_left_ev_per_angstrom": 0.048}, "structure_from_the_learned_potential": {"cubic_cell_side_angstrom": 10.47, "positions_angstrom": {"Al": [[3.551, 7.633, 9.541], [4.496, 2.628, 0.776], [1.776, 1.663, 9.52], [5.126, 5.257, 2.548]], "N": [[8.288, 2.989, 4.571], [4.338, 5.567, 6.634], [6.341, 9.581, 2.21], [0.277, 8.132, 9.585]], "O": [[9.31, 6.33, 0.553], [6.604, 4.367, 2.777], [0.387, 5.659, 8.28], [4.49, 0.52, 6.464], [6.37, 4.953, 7.738], [5.006, 6.862, 9.165], [1.072, 4.756, 1.028], [3.049, 1.002, 8.596], [9.467, 1.307, 6.446], [8.073, 9.696, 7.473], [8.296, 8.71, 0.449], [6.95, 1.249, 6.214], [1.985, 3.115, 2.883], [7.958, 1.66, 8.616], [4.561, 1.24, 1.769], [0.683, 8.844, 1.686], [5.632, 0.649, 8.88], [9.53, 3.831, 7.039], [9.141, 7.728, 3.218], [6.31, 7.638, 7.096], [2.245, 6.894, 5.16], [0.439, 2.893, 4.933], [0.982, 2.928, 8.626], [0.57, 7.98, 6.818], [3.94, 4.262, 1.543], [2.561, 9.455, 5.76], [5.937, 2.762, 10.318], [2.676, 2.656, 0.324], [9.074, 10.166, 2.509], [4.337, 10.148, 3.943], [4.635, 2.87, 7.692], [5.739, 3.43, 5.436], [2.796, 8.685, 0.159], [6.275, 1.442, 3.692], [2.625, 4.216, 5.214], [4.213, 5.785, 3.888], [8.415, 7.366, 8.629], [1.044, 0.272, 10.294], [9.538, 4.054, 9.865], [6.696, 7.557, 4.056], [8.443, 5.548, 4.298], [2.676, 1.535, 4.85], [5.468, 6.85, 1.783], [9.177, 4.184, 2.113], [0.561, 8.959, 4.307], [7.508, 0.772, 0.513], [8.561, 7.65, 5.89], [2.495, 7.179, 8.32]], "Si": [[8.253, 7.12, 4.419], [5.264, 4.095, 6.847], [0.901, 7.214, 8.234], [9.549, 2.806, 5.763], [1.226, 9.174, 0.164], [6.795, 2.27, 4.967], [8.109, 4.249, 3.369], [9.173, 7.636, 10.053], [3.36, 5.689, 5.229], [2.297, 3.793, 1.474], [3.488, 0.186, 5.253], [6.766, 1.506, 9.724], [7.856, 8.101, 7.286], [1.476, 8.294, 5.503], [9.874, 4.826, 0.785], [10.367, 4.095, 8.433], [10.153, 8.974, 2.936], [5.482, 6.368, 7.693], [8.132, 0.819, 7.229], [4.446, 1.255, 7.906], [6.069, 7.998, 2.666], [5.342, 0.413, 2.881], [1.969, 2.943, 4.503], [7.866, 9.958, 1.403]]}}, "structure_relaxed_by_dft": {"cubic_cell_side_angstrom": 10.47, "positions_angstrom": {"Al": [[3.551, 7.715, 9.49], [4.496, 2.597, 0.77], [1.769, 1.654, 9.522], [5.127, 5.248, 2.567]], "N": [[8.289, 2.996, 4.583], [4.339, 5.584, 6.627], [6.369, 9.572, 2.258], [0.285, 8.143, 9.56]], "O": [[9.345, 6.336, 0.546], [6.632, 4.398, 2.803], [0.428, 5.666, 8.274], [4.477, 0.503, 6.469], [6.322, 4.935, 7.804], [4.996, 6.902, 9.167], [1.091, 4.75, 1.0], [3.06, 0.962, 8.632], [9.462, 1.296, 6.469], [8.049, 9.688, 7.473], [8.297, 8.692, 0.449], [6.947, 1.282, 6.237], [1.999, 3.18, 2.904], [7.961, 1.643, 8.635], [4.58, 1.199, 1.762], [0.656, 8.803, 1.657], [5.63, 0.635, 8.862], [9.557, 3.83, 7.031], [9.101, 7.751, 3.193], [6.309, 7.616, 7.095], [2.256, 6.932, 5.136], [0.446, 2.817, 4.934], [1.016, 2.941, 8.621], [0.553, 7.979, 6.788], [3.971, 4.24, 1.531], [2.516, 9.494, 5.762], [5.936, 2.744, 10.312], [2.678, 2.627, 0.356], [9.091, 10.186, 2.481], [4.339, 10.11, 3.948], [4.608, 2.863, 7.705], [5.747, 3.459, 5.467], [2.791, 8.726, 0.141], [6.228, 1.47, 3.726], [2.564, 4.238, 5.269], [4.172, 5.736, 3.886], [8.412, 7.354, 8.624], [1.011, 0.281, 10.304], [9.551, 4.06, 9.848], [6.695, 7.474, 4.054], [8.519, 5.544, 4.296], [2.75, 1.57, 4.817], [5.442, 6.869, 1.809], [9.192, 4.189, 2.099], [0.548, 8.96, 4.276], [7.47, 0.742, 0.514], [8.558, 7.656, 5.886], [2.501, 7.257, 8.267]], "Si": [[8.265, 7.107, 4.416], [5.235, 4.1, 6.872], [0.906, 7.229, 8.205], [9.559, 2.783, 5.773], [1.217, 9.186, 0.151], [6.784, 2.295, 4.992], [8.143, 4.255, 3.373], [9.193, 7.634, 10.04], [3.328, 5.691, 5.24], [2.311, 3.796, 1.472], [3.486, 0.191, 5.247], [6.751, 1.485, 9.717], [7.847, 8.095, 7.286], [1.458, 8.308, 5.48], [9.886, 4.823, 0.767], [10.395, 4.101, 8.42], [10.142, 8.972, 2.911], [5.472, 6.359, 7.712], [8.122, 0.813, 7.241], [4.434, 1.247, 7.907], [6.095, 7.987, 2.679], [5.342, 0.404, 2.904], [1.973, 2.953, 4.512], [7.877, 9.943, 1.398]]}}, "run_times": ["a learned potential's quench at 7 K/ps in LAMMPS, 4 melts to a run, 4 runs (400 to 402 atoms): 4,399 to 4,582 s each on 4 vCPUs (AMD EPYC).", "a learned potential's quench of 6 small cells in LAMMPS (83 atoms): 245 s on 4 vCPUs (AMD EPYC).", "r²SCAN relaxation, 6 runs (78 to 83 atoms): 14 to 71 s each on 16 vCPUs (AMD EPYC, Intel Xeon).", "r²SCAN single point, 6 runs (78 to 83 atoms): 5 to 11 s each on 16 vCPUs (AMD EPYC, Intel Xeon).", "HSE06 single point, 6 runs (78 to 83 atoms): 13 to 32 s each on 16 vCPUs (AMD EPYC, Intel Xeon)."]}